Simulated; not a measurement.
{"series": "Wet etching by F⁻, with 3 further water molecules: Si–NHSiH₃, with NH₂ or CH₃ on the centre", "what_changes": "the number of CH₃ groups on the centre", "about": "These values are gathered from the members' own records, and the series may have further members that aren't given here. A pair of members is compared in the methods that have both. The methods disagree on it if two put it in opposite orders, each by more than any stated margin, and it's otherwise too close to tell if one is within that margin. Signs are counted likewise. A percentage is null where the mean size is within the margin. Agreement between methods doesn't show that they're right.", "quantities": [{"quantity": "the free-energy barrier at 25 °C, in kJ/mol, as the largest rise from the separate reactants, their complex or an intermediate", "methods_and_checks": ["Each cluster is a free molecule, whose name gives the bond that breaks after a dash, or as atoms 1 and 2 of its SMILES, and one step's rate isn't a film's etch rate. The functionals' values are def2-TZVPD single points by PySCF 2.15.1, in SMD water unless another continuum is named, on B3LYP-D4's structures, which a learned potential proposed, and with B3LYP-D4's vibrations. Any CCSD(T) is Psi4 1.11's DLPNO, with MP2's correction to the basis limit and ωB97M-V's solvation. The separate reactants are the cluster alone, and the etchant with its waters, each at 1 mol/L but for water, which is pure. Every method's barrier is along the path whose top is the lowest found by ωB97M-V, though it may start from a minimum beside that path, and every method's highest free energy is on that same path, which needn't be the lowest by the other methods. These calculations missed their check against measurements. ωB97M-V's barriers are 13 kJ/mol (17%) off on average for molecules in water, and order 49 of 53 clearly different pairs rightly, but its differences are about as far off as the measured ones are large. Against films' etch rates it's 27 kJ/mol (30%) off for Si, Ge and their compounds, and 44 (54%) too low for metals' oxides. It orders only 24 of 35 clear pairs of films rightly, and wrongly makes nitride faster than silica in dilute HF, and Ge slower than Si in H₂O₂."], "members": [{"member": "Si(NH₂)₃–NHSiH₃", "note": "Associative.", "ωB97M-V": 85.3, "PBE0-D3(BJ)": 85.6, "r²SCAN-D4": 77.5, "LC-ωPBE-D3(BJ)": 93.7, "CCSD(T)": 92.0, "ωB97M-V in C-PCM": 94.1}, {"member": "Si(CH₃)(NH₂)₂–NHSiH₃", "note": "Associative.", "ωB97M-V": 91.3, "PBE0-D3(BJ)": 84.0, "r²SCAN-D4": 73.4, "LC-ωPBE-D3(BJ)": 94.3, "CCSD(T)": 94.5, "ωB97M-V in C-PCM": 96.0}, {"member": "Si(CH₃)₂(NH₂)–NHSiH₃", "note": "Associative.", "ωB97M-V": 97.5, "PBE0-D3(BJ)": 93.9, "r²SCAN-D4": 84.2, "LC-ωPBE-D3(BJ)": 102.1, "ωB97M-V in C-PCM": 98.8}, {"member": "Si(CH₃)₃–NHSiH₃", "note": "Direct.", "ωB97M-V": 105.3, "PBE0-D3(BJ)": 105.8, "r²SCAN-D4": 95.8, "LC-ωPBE-D3(BJ)": 110.2, "ωB97M-V in C-PCM": 112.2}], "agreement": {"margin": 4.0, "all methods": {"on_each_member's_sign": {"agree": 4, "disagree": 0}, "on_each_pair's_order": {"agree": 4, "disagree": 1, "too_close_to_tell": 1}}, "PBE0-D3(BJ) against ωB97M-V": {"on_each_member's_sign": {"agree": 4, "disagree": 0}, "on_each_pair's_order": {"agree": 5, "disagree": 0, "too_close_to_tell": 1}, "mean_difference": -2.52, "mean_absolute_difference_as_percent_of_the_mean_size": 3.1, "mean_absolute_difference_in_changes_between_members_as_percent_of_their_mean_size": 41.2}, "r²SCAN-D4 against ωB97M-V": {"on_each_member's_sign": {"agree": 4, "disagree": 0}, "on_each_pair's_order": {"agree": 5, "disagree": 1}, "mean_difference": -12.1, "mean_absolute_difference_as_percent_of_the_mean_size": 12.8, "mean_absolute_difference_in_changes_between_members_as_percent_of_their_mean_size": 51.5}, "LC-ωPBE-D3(BJ) against ωB97M-V": {"on_each_member's_sign": {"agree": 4, "disagree": 0}, "on_each_pair's_order": {"agree": 5, "disagree": 0, "too_close_to_tell": 1}, "mean_difference": 5.23, "mean_absolute_difference_as_percent_of_the_mean_size": 5.5, "mean_absolute_difference_in_changes_between_members_as_percent_of_their_mean_size": 24.9}, "ωB97M-V in C-PCM against ωB97M-V": {"on_each_member's_sign": {"agree": 4, "disagree": 0}, "on_each_pair's_order": {"agree": 4, "disagree": 0, "too_close_to_tell": 2}, "mean_difference": 5.43, "mean_absolute_difference_as_percent_of_the_mean_size": 5.7, "mean_absolute_difference_in_changes_between_members_as_percent_of_their_mean_size": 37.3}, "CCSD(T) against ωB97M-V": {"on_each_member's_sign": {"agree": 2, "disagree": 0}, "on_each_pair's_order": {"agree": 0, "disagree": 0, "too_close_to_tell": 1}, "mean_difference": 4.95, "mean_absolute_difference_as_percent_of_the_mean_size": 5.6, "mean_absolute_difference_in_changes_between_members_as_percent_of_their_mean_size": 58.3}}}, {"quantity": "the path's highest free energy above the separate reactants at 25 °C, in kJ/mol", "methods_and_checks": ["Each cluster is a free molecule, whose name gives the bond that breaks after a dash, or as atoms 1 and 2 of its SMILES, and one step's rate isn't a film's etch rate. The functionals' values are def2-TZVPD single points by PySCF 2.15.1, in SMD water unless another continuum is named, on B3LYP-D4's structures, which a learned potential proposed, and with B3LYP-D4's vibrations. Any CCSD(T) is Psi4 1.11's DLPNO, with MP2's correction to the basis limit and ωB97M-V's solvation. The separate reactants are the cluster alone, and the etchant with its waters, each at 1 mol/L but for water, which is pure. Every method's barrier is along the path whose top is the lowest found by ωB97M-V, though it may start from a minimum beside that path, and every method's highest free energy is on that same path, which needn't be the lowest by the other methods. These calculations missed their check against measurements. ωB97M-V's barriers are 13 kJ/mol (17%) off on average for molecules in water, and order 49 of 53 clearly different pairs rightly, but its differences are about as far off as the measured ones are large. Against films' etch rates it's 27 kJ/mol (30%) off for Si, Ge and their compounds, and 44 (54%) too low for metals' oxides. It orders only 24 of 35 clear pairs of films rightly, and wrongly makes nitride faster than silica in dilute HF, and Ge slower than Si in H₂O₂."], "members": [{"member": "Si(NH₂)₃–NHSiH₃", "ωB97M-V": 85.3, "PBE0-D3(BJ)": 85.6, "r²SCAN-D4": 77.5, "LC-ωPBE-D3(BJ)": 93.7, "CCSD(T)": 92.0, "ωB97M-V in C-PCM": 94.1}, {"member": "Si(CH₃)(NH₂)₂–NHSiH₃", "ωB97M-V": 91.3, "PBE0-D3(BJ)": 84.0, "r²SCAN-D4": 73.4, "LC-ωPBE-D3(BJ)": 94.3, "CCSD(T)": 94.5, "ωB97M-V in C-PCM": 96.0}, {"member": "Si(CH₃)₂(NH₂)–NHSiH₃", "ωB97M-V": 97.5, "PBE0-D3(BJ)": 93.9, "r²SCAN-D4": 84.2, "LC-ωPBE-D3(BJ)": 102.1, "ωB97M-V in C-PCM": 98.8}, {"member": "Si(CH₃)₃–NHSiH₃", "ωB97M-V": 105.3, "PBE0-D3(BJ)": 105.8, "r²SCAN-D4": 95.8, "LC-ωPBE-D3(BJ)": 110.2, "ωB97M-V in C-PCM": 112.2}], "agreement": {"margin": 4.0, "all methods": {"on_each_member's_sign": {"agree": 4, "disagree": 0}, "on_each_pair's_order": {"agree": 4, "disagree": 1, "too_close_to_tell": 1}}, "PBE0-D3(BJ) against ωB97M-V": {"on_each_member's_sign": {"agree": 4, "disagree": 0}, "on_each_pair's_order": {"agree": 5, "disagree": 0, "too_close_to_tell": 1}, "mean_difference": -2.52, "mean_absolute_difference_as_percent_of_the_mean_size": 3.1, "mean_absolute_difference_in_changes_between_members_as_percent_of_their_mean_size": 41.2}, "r²SCAN-D4 against ωB97M-V": {"on_each_member's_sign": {"agree": 4, "disagree": 0}, "on_each_pair's_order": {"agree": 5, "disagree": 1}, "mean_difference": -12.1, "mean_absolute_difference_as_percent_of_the_mean_size": 12.8, "mean_absolute_difference_in_changes_between_members_as_percent_of_their_mean_size": 51.5}, "LC-ωPBE-D3(BJ) against ωB97M-V": {"on_each_member's_sign": {"agree": 4, "disagree": 0}, "on_each_pair's_order": {"agree": 5, "disagree": 0, "too_close_to_tell": 1}, "mean_difference": 5.23, "mean_absolute_difference_as_percent_of_the_mean_size": 5.5, "mean_absolute_difference_in_changes_between_members_as_percent_of_their_mean_size": 24.9}, "ωB97M-V in C-PCM against ωB97M-V": {"on_each_member's_sign": {"agree": 4, "disagree": 0}, "on_each_pair's_order": {"agree": 4, "disagree": 0, "too_close_to_tell": 2}, "mean_difference": 5.43, "mean_absolute_difference_as_percent_of_the_mean_size": 5.7, "mean_absolute_difference_in_changes_between_members_as_percent_of_their_mean_size": 37.3}, "CCSD(T) against ωB97M-V": {"on_each_member's_sign": {"agree": 2, "disagree": 0}, "on_each_pair's_order": {"agree": 0, "disagree": 0, "too_close_to_tell": 1}, "mean_difference": 4.95, "mean_absolute_difference_as_percent_of_the_mean_size": 5.6, "mean_absolute_difference_in_changes_between_members_as_percent_of_their_mean_size": 58.3}}}]}